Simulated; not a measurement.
{"reaction": "Ru(C2H5)Cl3 + Zn(C2H5)2 → Ru(C2H5)2Cl2 + Zn(C2H5)Cl", "what": "Exchange of ligands in the gas: Cl on Ru changes places with C2H5 on the Zn of Zn(C2H5)2.", "about": "One reaction of two uncharged molecules in the gas. The first is a precursor for atomic layer or chemical vapour deposition, a fragment of one or the product of its earlier exchanges, and the other a co-reactant, etchant, by-product or radical that it may meet. Such reactions run where doses overlap, and are only analogues of those on a surface. The reaction was listed by rule, so the same pair may react faster in another way, and its molecules may never have been made. Each is taken as a monomer, though some, such as BH3 and many of Al's, dimerise. Formulas show which atoms are joined, and no multiple bonds.", "method": {"program": "PySCF 2.15.1, in Gaussian basis sets with density fitting. Elements beyond Kr have scalar-relativistic core potentials, and lighter ones no relativity.", "search": "The learned potential OrbMol-v2 searched each molecule's shapes, conformers and spins. It sought the path from random guesses with the bonds half made, and by drawing the free molecules together, and followed each saddle down on both sides. Isomers of one complex are taken to interconvert freely.", "structures": "The lowest few forms of each molecule and the lowest path's saddles were relaxed in ωB97X-D3(BJ), in def2-TZVP with def2-SVP on C and H. So were that path's intermediates, and the reactants' complex and the deepest one where the potential binds them by over 34 kJ/mol, in one whole spin. That functional also gave the harmonic vibrations (by finite differences), the dipoles, the Mayer bond orders and the Hirshfeld charges, whose free atoms are spherical, spin-restricted Hartree–Fock ones. A structure that is marked as repeated is ωB97X-V's instead, as are its vibrations.", "energies": "Single points on those structures in def2-TZVPD, with no counterpoise correction. ωB97M-V is the main method, and each molecule has the spin that is lowest in it. Open shells are unrestricted, and so is a singlet saddle, pair's complex or molecule with a partly filled d shell, where ωB97X-D3(BJ) finds that lower. Those states were tested for stability only in that functional, from which the others start. The d⁰ molecules of Cr, Ru and Os were tested too, unless a doubt says otherwise, but are taken as open shells only where all four functionals prefer that by 8 kJ/mol or more, since exact exchange favours it. Other singlet molecules are restricted and untested. r²SCAN has no exact exchange, and usually puts barriers too low. Spin–orbit coupling is left out, but for the levels of free O, OH and halogen atoms, which are from separate first-order PBE0 runs in our DFT code.", "thermal_terms": "Ideal gases at 1 bar, of rigid rotors with unscaled harmonic vibrations, each in one conformer. The entropy of modes under about 100 cm⁻¹ is damped by Grimme's formula. All the methods share these terms.", "rates": "Transition-state theory from the free reactants over each saddle, with Eckart's tunnelling. That is in series with their meeting, as hard spheres 5 Å across, and with the products' parting, by detailed balance with such a meeting (or for a single product, with its falling apart at kT/h). They're forward rates, in the limit of high pressure, with any complex in a steady state. An error of 10 kJ/mol changes one eightfold at 300 °C. The shared entropies' error can be tenfold too, and isn't in the spread."}, "known_errors": ["Against measurements on small molecules, ωB97M-V missed three of our five marks. Its reaction enthalpies are off by 7 kJ/mol on average (8%) in 27 cases with no transition metal, which passed, and by 20 (24%) in 14 with one, which missed. Its 16 rates of abstraction are off threefold on average, which passed. Its 12 other rates are off twentyfold, and their changes between like cases by 106%, which missed. The worst are its only two of transition metals: Ti(NMe2)4 with NH3 is ten million times too slow, for no known reason, and Fe(CO)4 with H2, which changes spin, 20,000 times too fast. Its 20 activation energies are off by 7 kJ/mol (42%), which missed. In that order CCSD(T), which lacks that Ti case, is off by 6%, 16%, elevenfold, eightfold and 21%. Four more cases have no calculated rate. Nearly all the rates are of silanes and germanes, and none is of Mo, W, Ru, Rh or Ir, nor of an exchange between centres, a silylation, an addition to an oxo or a transfer of O.", "In 47 random cases with a rate, most of them small, a separate search from other random starts gave one over ten times higher in 1 (2%), by 300,000 times, and over ten times lower in 2.", "DFT refines only the potential's lowest saddle for a stage, unless that fails. "], "molecules": {"Ru(C2H5)Cl3": {"spin": "singlet", "other_spins_over_it_kJ_mol": {"triplet": {"ωB97M-V": 4.6, "PW6B95-D3(BJ)": 2.0, "PBE0-D3(BJ)": -4.0, "r²SCAN-D4": -6.9}}, "reacting_bonds": ["Ru–Cl 2.18 Å, order 1.06"], "charges_e": ["Ru +0.50"], "dipole_D": 3.15, "symmetry_number": 1}, "Zn(C2H5)2": {"spin": "singlet", "reacting_bonds": ["Zn–C 1.96 Å, order 0.97"], "charges_e": ["Zn +0.48"], "dipole_D": 0.13, "symmetry_number": 2}, "Ru(C2H5)2Cl2": {"spin": "triplet", "other_spins_over_it_kJ_mol": {"singlet": {"ωB97M-V": 15.0, "PW6B95-D3(BJ)": 15.9, "PBE0-D3(BJ)": 21.7, "r²SCAN-D4": 23.6}}, "reacting_bonds": ["Ru–C 2.02 Å, order 1.04"], "charges_e": ["Ru +0.51"], "dipole_D": 1.66, "symmetry_number": 2}, "Zn(C2H5)Cl": {"spin": "singlet", "reacting_bonds": ["Zn–Cl 2.11 Å, order 1.02"], "charges_e": ["Zn +0.50"], "dipole_D": 2.61, "symmetry_number": 1}}, "reaction_enthalpy_at_298_K_kJ_mol": {"ωB97M-V": -136.2, "PW6B95-D3(BJ)": -133.4, "PBE0-D3(BJ)": -141.4, "r²SCAN-D4": -139.7, "range": "8.0 kJ/mol, 6% of their mean size", "signs": "agree"}, "of_which_zero_point_kJ_mol": 3.4, "reaction_entropy_at_298_K_J_mol_K": -11.6, "ωB97M-V_reaction_free_energy_at_1_bar_kJ_mol": {"100 °C": -132.1, "200 °C": -131.4, "300 °C": -130.6, "400 °C": -130.0}, "paths": [{"whole_spin": "singlet", "tries": 224, "path": "The lowest found. A lower one may exist.", "stages": [{"repeated": "So it was repeated in ωB97X-V, which gave any structure and vibrations here.", "saddle_between": "the reactants' complex and the products' complex, by descents in DFT", "imaginary_mode_cm-1": "80i", "enthalpy_over_the_free_reactants_at_298_K_kJ_mol": {"ωB97M-V": -23.0, "PW6B95-D3(BJ)": -25.2, "PBE0-D3(BJ)": -18.4, "r²SCAN-D4": -16.6, "range": "8.6 kJ/mol, 41% of their mean size", "signs": "agree"}, "of_which_zero_point_kJ_mol": 1.0, "entropy_at_298_K_J_mol_K": -207.9, "parting": ["Ru–Cl 2.22 Å, order 0.93", "Zn–C 1.97 Å, order 0.92"], "forming": ["Ru–C 3.24 Å, order 0.06", "Zn–Cl 2.88 Å, order 0.13"], "charge_on_the_first_reactants_atoms_e": 0.07, "structure_Å": "Ru 0.00 0.00 0.00; C -1.57 0.86 -0.87; H -1.32 1.50 -1.73; H -2.28 0.06 -1.13; C -1.80 1.55 0.44; H -1.01 1.24 1.21; H -2.73 1.24 0.95; H -1.69 2.64 0.39; Cl 1.52 1.18 1.12; Cl 1.18 -1.54 -1.09; Cl -0.97 -1.46 1.35; Zn 0.61 0.07 -3.41; C 1.37 1.61 -2.46; H 0.94 1.70 -1.43; H 1.03 2.55 -2.94; C 2.90 1.60 -2.33; H 3.25 0.70 -1.79; H 3.38 1.61 -3.32; H 3.28 2.48 -1.77; C -0.31 -1.30 -4.47; H 0.38 -2.14 -4.63; H -0.54 -0.90 -5.48; C -1.61 -1.82 -3.82; H -1.42 -2.24 -2.82; H -2.09 -2.61 -4.42; H -2.36 -1.02 -3.70"}], "lowest_complexes_found": [{"what": "the products' complex", "enthalpy_over_the_free_reactants_at_298_K_kJ_mol": {"ωB97M-V": -244.8, "PW6B95-D3(BJ)": -225.1, "PBE0-D3(BJ)": -219.4, "r²SCAN-D4": -203.7, "range": "41.1 kJ/mol, 18% of their mean size", "signs": "agree"}, "entropy_at_298_K_J_mol_K": -229.4, "parting": ["Ru–Cl 2.46 Å, order 0.52", "Zn–C 4.82 Å, order 0.00"], "forming": ["Ru–C 2.04 Å, order 0.91", "Zn–Cl 2.30 Å, order 0.56"], "other_bonds_between_the_two": ["Ru–C 2.29 Å, order 0.33", "Ru–H 1.81 Å, order 0.28", "Cl–Zn 2.32 Å, order 0.52"], "charge_on_the_first_reactants_atoms_e": -0.31}]}, {"whole_spin": "triplet", "tries": 112, "path": "The lowest found. A lower one may exist.", "stages": [{"repeated": "So it was repeated in ωB97X-V, which gave any structure and vibrations here.", "no_barrier": "On the potential the free reactants can fall together into the products' complex with no barrier. ωB97X-V single points at 20 places on that approach, from -18 to -195 kJ/mol over those molecules in their lowest spins (with the zero of the first run), show none over 4 kJ/mol, though one between two of them wouldn't show, and that functional and basis tend to bind more than ωB97M-V does."}]}], "rates": {"whole_spin": "triplet", "no_saddle": "The methods enter only by the reaction's free energy, so their agreement says nothing of the rate's error.", "°C": [100, 200, 300, 400], "log10_rate_constant_cm3_per_molecule_and_s": {"hard spheres": [-9.6, -9.6, -9.5, -9.5]}, "ωB97M-V_log10_chance_per_collision": [0.0, 0.0, 0.0, 0.0], "ωB97M-V_limited_at_300_°C_by": "the reactants' meeting, so this is only a ceiling, and the need to line up can make the real rate far lower"}, "doubts": ["Some of these results are doubtful; see the notes after them."], "notes_on_the_results": {"doubts": ["Ru(C2H5)Cl3 is lower as a triplet in PBE0-D3(BJ) (4 kJ/mol) and r²SCAN-D4 (7 kJ/mol), but every method's values are for the singlet.", "The rate is the triplet path's, which the reactants in their lowest spins can reach only by a change of spin. That crossing wasn't calculated, and can make it far slower.", "The singlet path, which the reactants enter with no crossing, gives a log10 rate constant of -15.0 at 300 °C in ωB97M-V, which is what would remain if they never crossed on the way in."]}, "run_times": ["search over shapes, conformers and spins, with the learned potential OrbMol-v2, 4 runs (9 to 17 atoms): 19 to 94 s each on 4 vCPUs (AMD EPYC).", "ωB97X-D3(BJ) relaxations and vibrations, and single points in four functionals, in PySCF, 2 runs (11 to 15 atoms): 303 to 2,797 s each on 8 vCPUs (AMD EPYC, Intel Xeon).", "ωB97X-D3(BJ) relaxations and vibrations, and single points in four functionals, in PySCF (17 atoms): 2,108 s on 16 vCPUs (Intel Xeon).", "ωB97X-D3(BJ) relaxations and vibrations, and single points in four functionals, in PySCF (9 atoms): 205 s on 4 vCPUs (AMD EPYC).", "search for a reaction's path, with the learned potential OrbMol-v2, 3 runs (26 atoms): 864 to 1,613 s each on 16 vCPUs (AMD EPYC).", "ωB97X-D3(BJ) saddle search and vibrations, and single points in four functionals, in PySCF (26 atoms): 17,335 s on 16 vCPUs (AMD EPYC).", "ωB97X-V saddle search and vibrations, and single points in four functionals, in PySCF (26 atoms): 14,345 s on 32 vCPUs (AMD EPYC).", "ωB97X-D3(BJ) relaxation of a complex, its vibrations, and single points in four functionals, in PySCF (26 atoms): 5,672 s on 16 vCPUs (AMD EPYC).", "ωB97X-D3(BJ) single points along a path, and a saddle search from its top, in PySCF (26 atoms): 47,460 s on 16 vCPUs (AMD EPYC).", "ωB97X-V single points along a path, in PySCF (26 atoms): 13,129 s on 32 vCPUs (AMD EPYC)."]}